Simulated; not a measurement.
{"formula": "Fr2BaNb2O7", "space_group": "C2/m", "property": "orbital make-up of the electronic states", "method": {"name": "r²SCAN, with Löwdin's projections of the states", "program": "our DFT code", "known_error": "In our tests on 61 crystals, our DFT code and VASP agreed within 0.05 eV on a centre and 1 point on a share nine times in ten, but another choice of orbitals often changes a share by 10 to 60% of itself, and typically moves a centre by 0.1 eV, or by 0.3 for an early metal's d and 0.7 for a metal's p."}, "notes": ["Our DFT code projects the states on free atoms' orbitals, made orthogonal by Löwdin's method, and our own script averages over energy, so counts and shares are approximate.", "A shell's centre is the mean energy of the middle 80% of its filled states, over all its element's atoms, and its marks are the means around their 10% and 90% points. Its count includes its share of the bonds, so a formally empty shell has one too.", "What a shell has below the lowest energy that is counted, as in the 2s bands of N, O and F, is left out, so its count can be short.", "Energies are from the valence-band top, and states are counted down to −12 eV, or −17 for Ba 5p. A shell may have gaps between its marks, so its centre is a mean and needn't be a level. Weight in a distant band can pull a mark far out, and the centre too.", "The shares of the highest filled and the lowest empty state are means over any states that are degenerate with them. Those within 0.3 eV can differ, since a flatter band nearby can outweigh that state.", "The rest of the states lies in shells that aren't named, such as most elements' outer s, or in no orbital, as between the atoms. Most metals' empty p shells aren't projected on, so their neighbours' counts and shares take in part of that weight.", "The empty d shell of Ba is projected on for the shares, and not for the counts.", "The d shell of Ba is wide enough to take in part of the neighbours' states, so its weight in the filled states can be too high.", "These states are calculated without spin–orbit coupling, which would split Ba 5p.", "The remaining notes are on the crystal's structure and ground state.", "Nearly all the compounds of Fr from which the hull is built are copies of like elements' compounds, so a missing competing phase is likelier than usual.", "The gap in r²SCAN is typically 20 to 30% too narrow, by our tests."], "values": {"filled_shells": {"Ba 5p": {"electrons_per_atom": 5.9, "centre_eV": -10.17, "lower_mark_eV": -10.4, "upper_mark_eV": -8.5}, "Nb 4d": {"electrons_per_atom": 2.6, "centre_eV": -3.31, "lower_mark_eV": -5.1, "upper_mark_eV": -2.0}, "O 2p": {"electrons_per_atom": 5.0, "centre_eV": -1.96, "lower_mark_eV": -4.2, "upper_mark_eV": -0.5}}, "shares_within_0.3_eV_of_the_valence_band_top_percent": {"O 2p": 97, "Ba 5d": 1, "the rest": 2}, "shares_within_0.3_eV_of_the_conduction_band_bottom_percent": {"Nb 4d": 85, "O 2p": 12, "Ba 5d": 2, "the rest": 2}, "shares_of_the_highest_filled_state_percent": {"O 2p": 97, "the rest": 2}, "shares_of_the_lowest_empty_state_percent": {"Nb 4d": 85, "O 2p": 11, "Ba 5d": 3, "the rest": 1}}, "structure": {"cell": {"a": 5.809, "b": 5.794, "c": 12.775, "beta": 102.87}, "sites": [["Fr", "4i", 0.1902, 0, 0.376], ["Ba", "2a", 0, 0, 0], ["Nb", "4i", 0.3945, 0, 0.8293], ["O", "2b", 0, 0.5, 0], ["O", "4i", 0.3473, 0, 0.6823], ["O", "8j", 0.1776, 0.2478, 0.8408]], "relaxed_in": "r²SCAN", "starting_structure": "a guess, made by putting other elements into another crystal's structure, with its cell estimated from like compounds, by learned potentials and a fit to DFT's volumes"}, "ground_state": {"method": "r²SCAN", "program": "our DFT code", "energy_above_hull_meV_per_atom": 3, "magnetic_order": "none"}, "notes_on_the_results": {"notes": ["The highest energy at which Ba 5p holds most of the states is −9.96 eV, and the next band begins 2.70 eV above that."]}, "run_times": {"this_property": ["Our DFT code, r²SCAN single point with density of states, 2 runs (12 atoms, 108 k-points, 980-point k-mesh for the density of states): 36 to 47 s each on 16 vCPUs (Intel Xeon).", "Of these, the runs added for the analysis of the shells (methods run: r²SCAN) used 9.6 vCPU-minutes.", "Of these, the runs added for the analysis of the band edges (methods run: r²SCAN) used 13 vCPU-minutes.", "A calculation may also rest on runs that weren't added for it."]}}